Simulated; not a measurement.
{"series": "Adsorption of the compounds SiX4 on fluorinated bixbyite Y₂O₃(111), with 3.1 bridging F per nm²", "what_changes": "the ligands", "about": "These values are gathered from the members' own records, and the series may have further members that aren't given here. A pair of members is compared in the methods that have both. The methods disagree on it if two put it in opposite orders, each by more than any stated margin, and it's otherwise too close to tell if one is within that margin. Signs are counted likewise. A percentage is null where the mean size is within the margin. Agreement between methods doesn't show that they're right.", "quantities": [{"quantity": "adsorption energy, in eV", "methods_and_checks": ["Plane-wave PAW DFT, with one adsorbate in a periodic slab's cell. A learned potential proposed the poses, r²SCAN+rVV10 relaxed the best, and the other functionals took its lowest structure, which they relaxed again on metals and left as it was elsewhere, so another form may be lower in them. Each value is for the lowest structure found in which the adsorbate stays whole, counted from the clean slab and the free adsorbate, and is negative for binding. A member that reacted in every start, or in effect in its lowest structure, is missing. Reactions weren't searched for and no barrier was calculated, so a member with no remark on a lower product may be only metastable too. Members can also differ in their cell, as each one's coverage shows, and unlike surfaces in their slab's thickness and in how fully they're ended."], "members": [{"member": "SiH4", "note": "0.5 per nm²; Si bonded to the surface's O at 1.80 Å; its class is unchecked against measurements", "r²SCAN+rVV10": -0.67, "rev-vdW-DF2": -0.41, "RPBE-D3": -0.18, "HSE06-D3": -0.79, "ωB97M-V": -0.64}, {"member": "SiF4", "note": "0.5 per nm²; Si bonded to the surface's O at 1.65 Å; its class is unchecked against measurements", "r²SCAN+rVV10": -2.23, "rev-vdW-DF2": -1.8, "RPBE-D3": -1.33, "HSE06-D3": -2.17, "ωB97M-V": -2.24}, {"member": "SiCl4", "note": "0.5 per nm²; Si bonded to the surface's O at 1.64 Å; the search also met a lower product of a reaction, at -3.27 eV in r²SCAN+rVV10; its class is unchecked against measurements", "r²SCAN+rVV10": -1.72, "rev-vdW-DF2": -1.36, "RPBE-D3": -0.99, "HSE06-D3": -1.93, "ωB97M-V": -1.79}, {"member": "SiMe4", "note": "0.5 per nm²; C bonded to the surface's Y at 3.05 Å; its class is unchecked against measurements", "r²SCAN+rVV10": -0.69, "rev-vdW-DF2": -0.57, "RPBE-D3": -0.66, "HSE06-D3": -0.91, "ωB97M-V": -0.71}, {"member": "Si(OEt)4", "note": "0.5 per nm²; O bonded to the surface's Y at 2.37 Å; its class is unchecked against measurements", "r²SCAN+rVV10": -2.61, "rev-vdW-DF2": -2.12, "RPBE-D3": -1.79, "HSE06-D3": -2.77, "ωB97M-V": -2.73}], "agreement": {"margin": 0.05, "all methods": {"on_each_member's_sign": {"agree": 5, "disagree": 0}, "on_each_pair's_order": {"agree": 9, "disagree": 0, "too_close_to_tell": 1}}, "rev-vdW-DF2 against r²SCAN+rVV10": {"on_each_member's_sign": {"agree": 5, "disagree": 0}, "on_each_pair's_order": {"agree": 9, "disagree": 0, "too_close_to_tell": 1}, "mean_difference": 0.332, "mean_absolute_difference_as_percent_of_the_mean_size": 21.0, "mean_absolute_difference_in_changes_between_members_as_percent_of_their_mean_size": 16.8}, "RPBE-D3 against r²SCAN+rVV10": {"on_each_member's_sign": {"agree": 5, "disagree": 0}, "on_each_pair's_order": {"agree": 9, "disagree": 0, "too_close_to_tell": 1}, "mean_difference": 0.594, "mean_absolute_difference_as_percent_of_the_mean_size": 37.5, "mean_absolute_difference_in_changes_between_members_as_percent_of_their_mean_size": 38.2}, "HSE06-D3 against r²SCAN+rVV10": {"on_each_member's_sign": {"agree": 5, "disagree": 0}, "on_each_pair's_order": {"agree": 9, "disagree": 0, "too_close_to_tell": 1}, "mean_difference": -0.13, "mean_absolute_difference_as_percent_of_the_mean_size": 9.7, "mean_absolute_difference_in_changes_between_members_as_percent_of_their_mean_size": 12.0}, "ωB97M-V against r²SCAN+rVV10": {"on_each_member's_sign": {"agree": 5, "disagree": 0}, "on_each_pair's_order": {"agree": 9, "disagree": 0, "too_close_to_tell": 1}, "mean_difference": -0.038, "mean_absolute_difference_as_percent_of_the_mean_size": 3.2, "mean_absolute_difference_in_changes_between_members_as_percent_of_their_mean_size": 6.6}}}]}